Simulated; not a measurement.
{"formula": "Ca4Pd3Si", "space_group": "Pmm2", "property": "plasma frequency and Fermi velocity", "method": {"name": "r²SCAN", "program": "The DFT code and BoltzTraP2 26.3.1", "known_error": "In our tests on 28 metals, its plasma frequencies missed the measured ones by 13% in the median and were mostly too high, most of all in the magnets Fe and FeSn, at 1.7 and 2.6 times the measured."}, "notes": ["BoltzTraP2 interpolated the bands from 1260 irreducible k-points. The sums over the Fermi surface are at 300 K, without spin–orbit coupling. The plasma frequency is Drude's, unscreened. All electrons are taken to have one mean free path λ, which isn't calculated. Correlations that make electrons heavier are left out."], "values": {"plasma_frequency_eV": 3.32, "rms_fermi_velocity_1e5_m_per_s": 4.71, "resistivity_times_mean_free_path_1e-16_ohm_m2": 23.3, "lowest_plasma_frequency_eV": 1.51, "highest_plasma_frequency_eV": 4.22, "resistivity_times_mean_free_path_along_best_axis_1e-16_ohm_m2": 16.0, "resistivity_times_mean_free_path_along_worst_axis_1e-16_ohm_m2": 90.4}, "structure": {"cell": {"a": 4.187, "b": 4.264, "c": 10.823}, "sites": [["Ca", "1a", 0, 0, 0], ["Ca", "1b", 0, 0.5, 0.2937], ["Ca", "1c", 0.5, 0, 0.5111], ["Ca", "1d", 0.5, 0.5, 0.7845], ["Pd", "1a", 0, 0, 0.724], ["Pd", "1b", 0, 0.5, 0.5679], ["Pd", "1c", 0.5, 0, 0.1954], ["Si", "1d", 0.5, 0.5, 0.0934]], "relaxed_in": "r²SCAN", "starting_structure": "a guess, made by putting other elements into a known structure and scaling its cell"}, "ground_state": {"method": "r²SCAN", "program": "dft", "energy_above_hull_meV_per_atom": 80, "magnetic_order": "none"}, "notes_on_the_results": {"notes": ["The plasma frequency is 4.22 eV along b, 3.60 along a and 1.51 along c, with a root mean square of 3.32. On their own k-mesh, these sums have 0.46 states per eV and atom at the Fermi level.", "The resistivity times λ is 16.0 × 10⁻¹⁶ Ω m² along b, 18.1 along a and 90.4 along c, with a harmonic mean of 23.3."]}, "run_times": {"this_property": ["r²SCAN single point with band energies (8 atoms, 240 k-points, bands at 82 k-points): 29 s on 4 vCPUs (AMD EPYC).", "r²SCAN single point with band energies, 6 runs (8 atoms, 240 k-points): from 12 s (bands at 203 k-points) to 33 s (bands at 1,260 k-points) on 16 vCPUs (AMD EPYC), summing to 1.9 min.", "BoltzTraP2, band interpolation and Boltzmann transport, 4 runs (8 atoms): from 3 s (4 bands, 82 irreducible k-points) to 11 s (5 bands, 1,260 irreducible k-points) on 4 vCPUs (AMD EPYC), summing to 23 s.", "Together these used 34 vCPU-minutes."]}}